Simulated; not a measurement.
{"material": "Pnna GeAsSe(001) on Fm-3m KBr(100)", "family": "junctions of semiconductors and insulators", "design": {"substrate": "KBr", "film": "GeAsSe", "fit": 1}, "method": "One abrupt interface between two stoichiometric slabs in vacuum, at 0 K, with the film strained to the substrate. Indices are on the axes of each space group's standard setting. Each crystal was relaxed beforehand in r²SCAN+rVV10 in VASP. The learned potential PET-MAD ranked its faces and endings, and with D3 chose the arrangement, and but for magnetic metals and some other magnets set the film's thinning and inner displacements and each slab's far face, which DFT holds as they are. r²SCAN+rVV10 in our DFT code (PAW, 480 eV, dipole correction) relaxed up to 6 Å on each side of the interface, and the same atoms of each slab alone, for up to three pairs of endings. The values are those of the pair with the highest work of separation less the cost of its two cuts, which is the potential's less what the bare slabs gain in DFT. Band edges are those of the unstrained bulk crystals in HSE06, plus any spin–orbit shift from r²SCAN in VASP, lined up by the atoms' potentials in each slab's middle, and followed to the interface along any field there.", "check_against_measurements": {"summary": "The valence offsets were compared with published measurements on 103 pairs, whatever face was measured, and the conduction offsets on 40, many of them derived from measured gaps. They were 0.91 and 0.93 eV off (root mean square). Half of the valence offsets were within 0.38 eV, but 19 missed by over 1 eV, and the worst by 3.9 eV. Sorted afterwards, those with a face that is said to be made neutral by a partly filled plane, or with a warning of a field, did no better than predicting no change, and those with a gap of over 6 eV were about 1.2 eV off. The work and the dipole are unchecked. About a fifth of the library was added after this comparison: most of its magnets, ordered alloys and semimetals, every crystal of over 24 atoms, and those with Pr, Nd or a noble gas.", "properties": {"valence offset": {"bar": "missed, with a mean error in a change of 0.92 eV, against a bar of 0.35 and 1.76 for predicting no change", "least_change_taken_as_resolved": "0.95 eV"}, "conduction offset": {"bar": "missed, with a mean error in a change of 0.70 eV, against a bar of 0.35 and 1.42 for predicting no change", "least_change_taken_as_resolved": "0.95 eV"}}}, "known_limit": "Our DFT code often warns that a k-mesh, which is shifted off Γ, lacks the crystal's symmetry. For 107 bulk crystals with that warning, the HSE06 gaps were within 0.1 eV of VASP's. Its effect on the slabs is untested.", "warnings": ["Nothing tests how far the two crystals would react in time, or whether this interface could be grown. Other faces, endings or oxygen contents can give very different values."], "substrate": {"formula": "KBr", "space_group": "Fm-3m", "lattice_lengths_A": [6.545, 6.545, 6.545], "face": "(100)", "cells_in_the_ending": 1, "outer_planes_before_relaxing": "KBr, KBr at 3.3 Å", "on_the_relaxed_bare_face": "each element's outermost atom lies at a depth of 0.0 Å for Br and 0.0 Å for K", "hse06_gap_eV": 5.52, "r2scan_rvv10_gap_without_spin_orbit_coupling_eV": 5.05, "spin_orbit_coupling_included": true, "bare_ionisation_energy_eV": 6.47, "bare_electron_affinity_eV": 0.95}, "film": {"formula": "GeAsSe", "space_group": "Pnna", "lattice_lengths_A": [5.091, 10.189, 11.843], "face": "(001)", "cells_in_the_ending": 1, "outer_planes_before_relaxing": "As₂Se₂, Ge₃ at 1.6 Å, Ge at 1.8 Å", "on_the_relaxed_bare_face": "each element's outermost atom lies at a depth of 0.0 Å for Se, 0.3 Å for As and 1.5 Å for Ge", "note": "The lattice lengths are the unstrained crystal's, and the bare levels the strained film's.", "hse06_gap_eV": 2.28, "r2scan_rvv10_gap_without_spin_orbit_coupling_eV": 1.83, "spin_orbit_coupling_included": true, "bare_ionisation_energy_eV": 6.08, "bare_electron_affinity_eV": 3.8}, "fit": "2 cells of GeAsSe(001) on 5 of KBr(100), with [010] along [01-3], in 107.1 Å² and 156 atoms; the film is strained by +1.6% and +1.6% in the plane and −1.5% along its normal", "values": {"valence_offset_eV": 0.73, "conduction_offset_eV": -2.51, "work_of_separation_J_per_m2": 0.2, "shortest_distance_across_A": 3.47, "interface_dipole_eV": 0.35, "alignment": "straddling (type I), with the lower conduction edge in GeAsSe and the higher valence edge in GeAsSe"}, "standard_errors": {}, "definitions": {"valence_offset_eV": "The film's valence edge less the substrate's.", "conduction_offset_eV": "The film's conduction edge less the substrate's.", "work_of_separation_J_per_m2": "The energy to part the interface into two relaxed slabs, with the film still strained.", "shortest_distance_across_A": "The shortest distance between an atom of the substrate and one of the film.", "interface_dipole_eV": "How far joining raises the film's levels against the substrate's, from where a common vacuum level puts them."}, "search": ["the learned potential PET-MAD, with D3's dispersion, relaxed 32 placings, and has a work of separation of 0.23 J/m² for this one", "KBr ends, before relaxing and in one cell of its face, in KBr, KBr at 3.3 Å", "GeAsSe ends, before relaxing and in one cell of its face, in As₂Se₂, Ge₃ at 1.6 Å, Ge at 1.8 Å"], "other_endings": [], "bonding": "shortest distance across 3.47 Å (Se–Br, the film's atom first); contacts within 1.17 times their covalent radii and 0.7 Å of both atoms' shortest: As–K 0.9 per nm² at 3.73 Å", "structure": {"cell_A": [[4.628, 9.256, 0.0], [-9.256, 4.628, 0.0], [0.0, 0.0, 53.76]], "symbols": "K Br K Br K Br K Br K Br K Br K Br K Br K Br K Br K Br K Br K Br K Br K Br K Br K Br K Br K Br K Br K Br K Br K Br K Br K Br K Br K Br K Br K Br K Br Se Se As As Ge Ge Ge Ge As As Se Se Se Se As As Ge Ge Ge Ge As As Se Se Se Se As As Ge Ge Ge Ge As As Se Se Se Se As As Ge Ge Ge Ge As As Se Se Se Se As As Ge Ge Ge Ge As As Se Se Se Se As As Ge Ge Ge Ge As As Se Se Se Se As As Ge Ge Ge Ge As As Se Se Se Se As As Ge Ge Ge Ge As As Se Se", "substrate_atoms": 60, "positions_from_the_learned_potential_A": [[-2.31, 6.94, 6.63], [-4.63, 9.25, 6.61], [-4.62, 4.64, 9.88], [-2.32, 6.94, 9.89], [-2.31, 6.94, 13.16], [-0.0, 4.63, 13.16], [-4.63, 4.63, 16.44], [-2.31, 6.94, 16.44], [-2.32, 6.94, 19.68], [-4.62, 9.27, 19.7], [-4.61, 4.68, 23.09], [-2.29, 6.97, 22.82], [-2.31, 11.57, 6.63], [-4.63, 13.88, 6.61], [-4.62, 9.26, 9.88], [-2.32, 11.57, 9.89], [-2.31, 11.57, 13.16], [-0.0, 9.26, 13.16], [-4.63, 9.26, 16.44], [-2.31, 11.57, 16.44], [-2.31, 11.58, 19.75], [-0.0, 0.0, 19.7], [-4.61, 9.28, 23.05], [-2.32, 11.63, 22.97], [-6.94, 6.94, 6.63], [-0.0, 4.63, 6.61], [-9.24, 4.64, 9.88], [-6.95, 6.94, 9.89], [-6.94, 6.94, 13.16], [-4.63, 4.63, 13.16], [0.0, 0.0, 16.44], [-6.94, 6.94, 16.44], [-6.94, 6.95, 19.72], [0.0, 4.63, 19.72], [0.01, 0.03, 23.02], [-6.94, 6.99, 22.9], [2.32, 6.94, 6.63], [-0.0, 9.25, 6.61], [0.01, 4.64, 9.88], [2.31, 6.94, 9.89], [2.31, 6.94, 13.16], [-4.63, 9.26, 13.16], [-0.0, 4.63, 16.44], [2.31, 6.94, 16.44], [2.31, 6.94, 19.77], [0.0, 9.26, 19.69], [-0.03, 4.6, 23.11], [2.32, 6.94, 23.01], [-2.31, 2.31, 6.63], [-4.63, 4.63, 6.61], [0.01, 9.26, 9.88], [-2.32, 2.31, 9.89], [-2.31, 2.31, 13.16], [4.63, 9.26, 13.16], [-0.0, 9.26, 16.44], [-2.31, 2.31, 16.44], [-2.31, 2.33, 19.7], [-4.63, 4.64, 19.71], [-0.01, 9.26, 23.0], [-2.35, 2.26, 22.87], [-4.74, 7.99, 47.15], [-4.52, 4.29, 47.15], [1.17, 10.0, 46.86], [-1.17, 9.23, 46.86], [-4.63, 6.14, 45.68], [-3.71, 2.78, 45.48], [-0.92, 7.19, 45.48], [-2.32, 10.77, 45.27], [-1.93, 3.81, 44.1], [-2.7, 6.16, 44.1], [-3.85, 9.71, 43.82], [-0.78, 11.82, 43.82], [1.54, 10.63, 41.27], [-1.55, 8.59, 41.26], [-5.01, 7.31, 41.02], [-4.24, 4.96, 41.02], [-0.0, 9.61, 39.79], [-3.26, 8.35, 39.61], [-6.0, 3.92, 39.62], [-2.31, 4.98, 39.44], [-3.49, 10.37, 38.21], [-1.15, 11.17, 38.2], [-2.22, 3.12, 37.97], [-2.4, 6.83, 37.97], [-4.72, 7.99, 35.43], [-4.54, 4.28, 35.43], [1.17, 10.01, 35.19], [-1.17, 9.21, 35.19], [-4.63, 6.14, 33.96], [-3.69, 2.77, 33.78], [-0.94, 7.19, 33.78], [-2.32, 10.76, 33.6], [-1.93, 3.8, 32.37], [-2.7, 6.16, 32.37], [-3.86, 9.74, 32.12], [-0.77, 11.79, 32.13], [1.56, 10.63, 29.58], [-1.54, 8.57, 29.63], [-5.06, 7.32, 29.29], [-4.28, 4.97, 29.35], [-0.0, 9.59, 28.15], [-3.24, 8.34, 27.97], [-6.01, 3.92, 27.93], [-2.33, 4.98, 27.81], [-3.45, 10.35, 26.53], [-1.11, 11.14, 26.55], [-2.24, 3.18, 26.28], [-2.42, 6.81, 26.32], [-0.11, 5.68, 47.15], [0.11, 1.98, 47.15], [-3.46, 12.31, 46.86], [-5.8, 11.54, 46.86], [-0.0, 3.83, 45.68], [-8.33, 5.1, 45.48], [-5.55, 9.5, 45.48], [2.31, 8.45, 45.27], [-6.56, 6.12, 44.1], [-7.33, 8.47, 44.1], [0.78, 7.4, 43.82], [3.85, 9.51, 43.82], [-3.08, 12.94, 41.27], [3.08, 6.27, 41.26], [-0.39, 5.0, 41.02], [0.39, 2.64, 41.02], [-4.63, 11.93, 39.79], [1.37, 6.03, 39.61], [-1.37, 1.61, 39.62], [-6.94, 7.29, 39.44], [1.14, 8.05, 38.21], [3.48, 8.85, 38.2], [-6.85, 5.43, 37.97], [2.23, 4.52, 37.97], [-0.09, 5.68, 35.43], [0.08, 1.97, 35.43], [-3.46, 12.32, 35.19], [-5.8, 11.52, 35.19], [-0.0, 3.82, 33.96], [-8.31, 5.09, 33.78], [-5.57, 9.5, 33.78], [2.31, 8.45, 33.6], [-6.56, 6.12, 32.37], [-7.33, 8.47, 32.37], [0.77, 7.43, 32.12], [3.86, 9.47, 32.13], [-3.13, 12.96, 29.55], [3.08, 6.23, 29.5], [-0.34, 4.97, 29.3], [0.41, 2.61, 29.24], [-4.63, 11.92, 28.05], [1.38, 6.0, 27.84], [-1.4, 1.62, 27.89], [-6.94, 7.27, 27.65], [1.11, 8.07, 26.51], [3.45, 8.85, 26.49], [-6.77, 5.39, 26.21], [2.18, 4.49, 26.16]], "relaxed_positions_A": [[-2.31, 6.94, 6.63], [-4.63, 9.25, 6.61], [-4.62, 4.64, 9.88], [-2.32, 6.94, 9.89], [-2.31, 6.94, 13.16], [0.0, 4.63, 13.16], [-4.63, 4.63, 16.44], [-2.31, 6.94, 16.44], [-2.32, 6.94, 19.65], [-4.63, 9.27, 19.73], [-4.62, 4.67, 23.02], [-2.29, 6.97, 22.85], [-2.31, 11.57, 6.63], [-4.63, 13.88, 6.61], [-4.62, 9.26, 9.88], [-2.32, 11.57, 9.89], [-2.31, 11.57, 13.16], [0.0, 9.26, 13.16], [-4.63, 9.26, 16.44], [-2.31, 11.57, 16.44], [-2.31, 11.58, 19.72], [-0.0, 0.0, 19.72], [-4.62, 9.27, 23.0], [-2.32, 11.62, 23.02], [-6.94, 6.94, 6.63], [0.0, 4.63, 6.61], [-9.24, 4.64, 9.88], [-6.95, 6.94, 9.89], [-6.94, 6.94, 13.16], [-4.63, 4.63, 13.16], [0.0, 0.0, 16.44], [-6.94, 6.94, 16.44], [-6.94, 6.95, 19.7], [0.0, 4.63, 19.75], [0.01, 0.02, 22.98], [-6.94, 6.99, 22.96], [2.32, 6.94, 6.63], [0.0, 9.25, 6.61], [0.01, 4.64, 9.88], [2.31, 6.94, 9.89], [2.31, 6.94, 13.16], [-4.63, 9.26, 13.16], [0.0, 4.63, 16.44], [2.31, 6.94, 16.44], [2.31, 6.94, 19.74], [0.0, 9.26, 19.72], [-0.02, 4.61, 23.05], [2.32, 6.93, 23.08], [-2.31, 2.31, 6.63], [-4.63, 4.63, 6.61], [0.01, 9.26, 9.88], [-2.32, 2.31, 9.89], [-2.31, 2.31, 13.16], [4.63, 9.26, 13.16], [0.0, 9.26, 16.44], [-2.31, 2.31, 16.44], [-2.31, 2.32, 19.68], [-4.63, 4.64, 19.74], [-0.01, 9.25, 22.96], [-2.35, 2.26, 22.91], [-4.74, 7.98, 47.13], [-4.52, 4.29, 47.13], [1.17, 9.99, 46.85], [-1.17, 9.22, 46.85], [-4.63, 6.14, 45.66], [-3.71, 2.78, 45.47], [-0.92, 7.18, 45.47], [-2.32, 10.76, 45.26], [-1.93, 3.8, 44.09], [-2.7, 6.16, 44.09], [-3.85, 9.71, 43.8], [-0.78, 11.82, 43.8], [1.54, 10.62, 41.25], [-1.55, 8.58, 41.25], [-5.02, 7.31, 41.01], [-4.24, 4.95, 41.0], [-0.01, 9.61, 39.77], [-3.26, 8.34, 39.6], [-6.0, 3.92, 39.6], [-2.31, 4.97, 39.42], [-3.49, 10.36, 38.19], [-1.15, 11.16, 38.19], [-2.22, 3.12, 37.95], [-2.4, 6.83, 37.95], [-4.72, 7.98, 35.41], [-4.54, 4.27, 35.41], [1.17, 10.0, 35.17], [-1.18, 9.2, 35.17], [-4.63, 6.13, 33.94], [-3.69, 2.77, 33.77], [-0.95, 7.18, 33.76], [-2.32, 10.76, 33.59], [-1.93, 3.8, 32.36], [-2.71, 6.15, 32.36], [-3.86, 9.73, 32.11], [-0.77, 11.78, 32.12], [1.56, 10.65, 29.58], [-1.54, 8.55, 29.62], [-5.06, 7.32, 29.28], [-4.27, 4.98, 29.34], [-0.0, 9.59, 28.15], [-3.24, 8.35, 27.96], [-6.01, 3.92, 27.92], [-2.32, 4.98, 27.79], [-3.45, 10.35, 26.52], [-1.11, 11.13, 26.54], [-2.23, 3.17, 26.27], [-2.43, 6.83, 26.31], [-0.11, 5.67, 47.13], [0.11, 1.97, 47.13], [-3.46, 12.31, 46.85], [-5.8, 11.54, 46.85], [-0.0, 3.82, 45.66], [-8.34, 5.09, 45.47], [-5.55, 9.5, 45.47], [2.31, 8.45, 45.26], [-6.56, 6.12, 44.09], [-7.33, 8.47, 44.09], [0.78, 7.39, 43.8], [3.85, 9.5, 43.8], [-3.09, 12.94, 41.25], [3.08, 6.27, 41.25], [-0.39, 4.99, 41.01], [0.39, 2.64, 41.0], [-4.63, 11.92, 39.77], [1.37, 6.03, 39.6], [-1.37, 1.6, 39.6], [-6.94, 7.29, 39.42], [1.13, 8.05, 38.19], [3.48, 8.85, 38.19], [-6.85, 5.43, 37.95], [2.22, 4.52, 37.95], [-0.09, 5.67, 35.41], [0.08, 1.96, 35.41], [-3.46, 12.32, 35.17], [-5.8, 11.52, 35.17], [-0.0, 3.82, 33.94], [-8.32, 5.08, 33.77], [-5.57, 9.5, 33.76], [2.31, 8.44, 33.59], [-6.56, 6.11, 32.36], [-7.33, 8.47, 32.36], [0.76, 7.42, 32.11], [3.86, 9.47, 32.12], [-3.12, 12.97, 29.54], [3.08, 6.23, 29.49], [-0.34, 4.97, 29.3], [0.41, 2.62, 29.24], [-4.63, 11.92, 28.05], [1.38, 6.0, 27.84], [-1.4, 1.62, 27.88], [-6.94, 7.27, 27.63], [1.11, 8.07, 26.51], [3.45, 8.85, 26.48], [-6.78, 5.38, 26.2], [2.18, 4.5, 26.15]], "largest_force_eV_per_A": 0.031}, "run_times": ["structure search with the learned potential PET-MAD and D3 (156 atoms): 489 s on 16 vCPUs (AMD EPYC).", "r²SCAN+rVV10 potentials and edges of a bulk crystal in our DFT code, 2 runs (2 to 24 atoms): 4 to 32 s each on 16 vCPUs (AMD EPYC, Intel Xeon).", "HSE06 band edges of a bulk crystal in our DFT code (2 atoms): 13 s on 16 vCPUs (Intel Xeon).", "HSE06 band edges of a bulk crystal in our DFT code (24 atoms): 33 s on 60 vCPUs (Intel Xeon).", "r²SCAN+rVV10 relaxation of a slab in our DFT code, 3 runs (60 to 156 atoms): 27 to 311 s each on 16 vCPUs (AMD EPYC).", "r²SCAN+rVV10 single point of a slab in our DFT code, 3 runs (60 to 156 atoms): 17 to 219 s each on 16 vCPUs (AMD EPYC, Intel Xeon)."]}